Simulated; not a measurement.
{"formula": "La3PdGe3", "space_group": "C2/m", "property": "magnetic ground state among collinear orders", "method": {"name": "r²SCAN", "program": "dft", "known_error": "On metals with no moment on V to Ni or in an f shell in our tests, it told rightly whether a magnet has a net moment or is an antiferromagnet in 4 of 7, gave moments to 7 of 18 that have no magnetic order, and made weak magnets' moments several times too large. Its competing phases and elements may have used any of our builds. Put on one zero, their energies agreed within 0.13 meV per atom in nine of ten, but about one magnetic run in fifty ended in another state."}, "notes": ["The moments are spins alone, and a site's is that within a sphere whose radius is about 0.4 of its atom's shortest bond.", "A label such as La2 counts that element's sites, in the structure's order.", "r²SCAN can give a metal moments that are too large, or that the real one lacks, and can choose the wrong order."], "caution": "Some of these results are doubtful; see the notes after them.", "values": {"magnetic_order": "antiferromagnetic", "kind_of_order_is_decided_in_this_method": false, "net_moment_μB_per_formula_unit": 0.0, "site_moments_μB": {"La2": [0.19, -0.19], "La3": [0.08, -0.08]}, "list_of_orders": [{"order": "the ground state's order (spins opposed in none of the La2–La2 pairs at 3.82 Å and all at 12.25 Å)", "energy_meV_per_magnetic_atom": -1.2}, {"order": "parallel spins", "energy_meV_per_magnetic_atom": 0}, {"order": "spins opposed in all of the La2–La2 pairs at 3.82 Å and all at 12.25 Å", "energy_meV_per_magnetic_atom": 5.9}, {"order": "spins opposed in all of the La2–La2 pairs at 3.82 Å and none at 12.25 Å", "energy_meV_per_magnetic_atom": 7.0}]}, "structure": {"cell": {"a": 11.266, "b": 4.471, "c": 15.242, "beta": 112.36}, "sites": [["La", "4i", 0.0858, 0, 0.3993], ["La", "4i", 0.1019, 0, 0.9245], ["La", "4i", 0.2624, 0, 0.223], ["Pd", "4i", 0.2197, 0, 0.6313], ["Ge", "4i", 0.3867, 0, 0.4414], ["Ge", "4i", 0.3894, 0, 0.925], ["Ge", "4i", 0.4473, 0, 0.773]], "relaxed_in": "r²SCAN", "starting_structure": "a guess, made by putting other elements into a known structure and scaling its cell"}, "ground_state": {"method": "r²SCAN", "program": "dft", "energy_above_hull_meV_per_atom": 10}, "notes_on_the_results": {"notes": ["By their coarse meshes of k-points, the list's energies can be several meV off.", "The crystal's relaxation moved far from the starting structure.", "The magnetic order is undecided, since the lowest states are too close to rank with confidence. One of them has a net moment of 0.9 μB per formula unit, and the values are for another. Spins are parallel out to 12.12 Å, and opposed in 1/3 of the La2–La2 pairs at 12.25 Å and in none at 12.52 Å. The spins form (001) layers 2.1 to 12.0 Å apart, two up and two down.", "This is the lowest state found from 13 collinear starts. The list's distances and energies, per magnetic atom, are from rougher runs with fewer k-points, on the structure relaxed from parallel spins. With the full k-points, and relaxed only where that promised a gain, this state lies 0.7 meV per magnetic atom below parallel spins. Relaxing this order promised next to no gain, so its structure is the one to which the parallel start relaxed. The list leaves out the state without moments, which lies at +70. The atoms that count as magnetic here are 1/3 of the La."]}}